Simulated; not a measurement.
{"subject": "Diffusion of Sc along the coincidence interface of Ru(0001) with Ti-terminated TiN(111)", "series": ["Solutes and the host's own atoms diffusing along the coincidence interface of Ru(0001) with Ti-terminated TiN(111), in which the moving element changes", "Diffusion of Sc along interfaces of Ru (hcp), in which the liner or cap changes"], "method": "Plane-wave PAW r²SCAN, at a cutoff of 510 eV, with no spin–orbit coupling, zero-point energy, tunnelling or entropy. The periodic cell has 187 sites and one defect, 10.8 Å from its images. Its size is fixed, as are the atoms at its second interface, 12.9 Å away through the Ru and 9.5 Å on the other side. The perfect crystal's cell has 96 sites, and meshes that are about as dense. A learned potential proposed the defect's forms and the hops between them, some of several atoms at once, from 4.5 Å into the Ru, where heights are negative, to 1.0 Å beyond the interface. The guest wasn't tried on the sites of the TiN or inside that, where it may lie lower. An optimiser of ours then relaxed on r²SCAN's forces the forms that might be lowest, and the forms and saddles of the lowest routes, aiming at 0.03 eV/Å, on 4 k-points and with a Gaussian smearing of 0.25 eV. Those runs had no spin. It passed by those of the host's hops that the potential, corrected by the case's DFT results, put about 0.3 eV or more under their route's top. For some lesser hop it found only a path that stays under the route's top, and no saddle. Hops in which atoms pass from site to site in a ring round the cell were left out. Each relaxed hop was traced from end to end, in steps that move no atom by more than about 1 Å, so a short one may have no points but its ends and its top. No frequencies were calculated. Each energy is a single point on 25 k-points, with a search for lower electronic states, extrapolated from a smearing of 0.15 eV. There the program solves a few k-points and interpolates to the rest, and the search's trials take a coarser mesh. The other methods are such single points on r²SCAN's deciding structures, on 25 k-points, scaled to their own volume of Ru: PBEsol (480 eV, lengths × 0.9954) and RPBE (480 eV, lengths × 1.0116). Lengths, charges and moments are r²SCAN's. A route is a chain of hops that carries Sc on without end, at least partly along the named direction, and its migration barrier is its highest point over that defect's lowest form. A guest and its vacancy or extra atom travel together, within about half the cell's width, so routes on which they part are left out. Each activation energy counts from the lowest state in its own cell, so where the interface binds the mover it can have a higher one than the crystal and still carry more. An activation energy adds the cost of forming that defect from the lowest state of Sc in the same cell, with the host's atoms taken from or given to the perfect crystal.", "known_errors": "In random cases without a gap, a second search, twice as hard and on another potential, changed the easiest direction's value by 0.03 eV on average (2% of the mean value), and by over 0.1 eV in 4 of 32, and the other direction's by 0.02 eV on average (1% of the mean value), and by over 0.1 eV in 3 of 32. In tests, mostly of metals' grain boundaries, a new search in a cell of about twice the area changed the easiest direction's value by 0.15 eV on average (8% of the mean value), and by over 0.1 eV in 7 of 12, and the other direction's by 0.13 eV on average (6% of the mean value), and by over 0.1 eV in 3 of 11. One ordered boundary or interface at 0 K isn't a real one, which is more disordered and has many routes.", "lab_check": "This sort missed its lab check, of activation energies along wires' interfaces. Differences between liners or caps were off by 0.39 eV, or 128% of their measured size. Real liners and caps are often amorphous, and ours are crystals.", "clean_interface": {"method": "r²SCAN", "surface_cells_of_wire_and_partner": [16, 13], "angle_between_their_shortest_lattice_vectors_deg": 13.9, "wire_strain_percent": 0, "partner_principal_strains_percent": [0.3, 0.3], "wire_thickness_A": 12.9, "partner_thickness_A": 9.5, "wire_atoms_in_a_full_layer": 16, "wire_atoms_added_at_the_interface": 0, "wires_outer_layers": [{"atoms": 16, "spacing_from_the_partners_first_layer_A": 2.24}], "pairs_across_the_interface": {"Ru-N": {"shortest_A": 3.45}, "Ru-Ti": {"shortest_A": 2.41, "within_3.67_A": {"pairs_per_nm2": 53.3, "mean_A": 2.99}}}, "work_of_separation_J_m2": 5.19, "work_of_parting_one_layer_within_the_wire_J_m2": 4.95, "found_by": "learned potentials' searches over translations and the number of the wire's atoms, with the lowest forms relaxed in r²SCAN. The orientation and termination were chosen, and the interface was kept sharp."}, "in_the_perfect_crystal": [{"defect": "Sc on a site", "searched": {"PET-MAD": {"starts": 5, "forms": 1}, "r²SCAN": {"forms": 1}}, "forms": [{"form": "A", "Sc": {"neighbours_A": {"Ru": [2.7, 2.7, 2.7, 2.7, 2.7, 2.7, 2.75, 2.75, 2.75, 2.76, 2.76, 2.76]}, "next_atom_beyond_those_A": 3.77, "Voronoi_volume_A3": 14.4, "from_the_nearest_Ru_site_A": 0.0, "Bader_charge_e": 1.5}, "over_the_lowest_form_eV": {"r²SCAN": 0.0}}], "lowest_form_over_the_lowest_state_of_Sc_here_eV": {"r²SCAN": 0.0, "PBEsol": 0.0, "RPBE": 0.0}}, {"defect": "Sc in place of Ru, with one Ru vacancy", "searched": {"PET-MAD": {"starts": 40, "forms": 8, "paths": 32}, "r²SCAN": {"forms": 4, "paths": 3}}, "forms": [{"form": "A", "Sc": {"neighbours_A": {"Ru": [2.63, 2.63, 2.65, 2.66, 2.76, 2.76, 2.79, 2.88, 2.88, 2.88, 2.88]}, "next_atom_beyond_those_A": 3.57, "Voronoi_volume_A3": 16.3, "from_the_nearest_Ru_site_A": 0.28, "Bader_charge_e": 1.52}, "emptiest_Ru_site_before_it_was_emptied": {"neighbours_A": {"Ru": [2.64, 2.64, 2.64, 2.64, 2.64, 2.64, 2.7, 2.7, 2.7, 2.7, 2.7, 2.7]}, "next_atom_beyond_those_A": 3.78, "Voronoi_volume_A3": 13.5}, "nearest_atom_to_that_site_now_A": 2.37, "Sc_to_that_A": 2.37, "over_the_lowest_form_eV": {"r²SCAN": 0.0}}, {"form": "B", "Sc": {"neighbours_A": {"Ru": [2.64, 2.64, 2.67, 2.7, 2.71, 2.71, 2.8, 2.8, 2.85, 2.86, 2.99]}, "next_atom_beyond_those_A": 3.56, "Voronoi_volume_A3": 16.1, "from_the_nearest_Ru_site_A": 0.25, "Bader_charge_e": 1.51}, "emptiest_Ru_site_before_it_was_emptied": {"neighbours_A": {"Ru": [2.64, 2.64, 2.64, 2.64, 2.64, 2.64, 2.7, 2.7, 2.7, 2.7, 2.7, 2.7]}, "next_atom_beyond_those_A": 3.78, "Voronoi_volume_A3": 13.5}, "nearest_atom_to_that_site_now_A": 2.46, "Sc_to_that_A": 2.46, "over_the_lowest_form_eV": {"r²SCAN": 0.09}}, {"form": "C", "Sc": {"neighbours_A": {"Ru": [2.7, 2.7, 2.7, 2.7, 2.71, 2.71, 2.75, 2.75, 2.76, 2.76, 2.76, 2.76]}, "next_atom_beyond_those_A": 3.77, "Voronoi_volume_A3": 14.4, "from_the_nearest_Ru_site_A": 0.01, "Bader_charge_e": 1.5}, "emptiest_Ru_site_before_it_was_emptied": {"neighbours_A": {"Ru": [2.64, 2.64, 2.64, 2.64, 2.64, 2.64, 2.7, 2.7, 2.7, 2.7, 2.7, 2.7]}, "next_atom_beyond_those_A": 3.78, "Voronoi_volume_A3": 13.5}, "nearest_atom_to_that_site_now_A": 2.61, "Sc_to_that_A": 4.67, "over_the_lowest_form_eV": {"r²SCAN": 0.32}}], "lowest_form_over_the_lowest_state_of_Sc_here_eV": {"r²SCAN": 2.48, "PBEsol": 2.68, "RPBE": 2.32}, "main_hops": [{"hop": 1, "between_forms": ["B", "B"], "atoms_that_move_A": [["Sc", 2.21]], "Sc_at_the_top": {"neighbours_A": {"Ru": [2.45, 2.49, 2.49, 2.55, 2.93, 2.93, 2.93, 2.93]}, "next_atom_beyond_those_A": 3.5, "Voronoi_volume_A3": 17.6, "Bader_charge_e": 1.49}, "top_over_its_two_ends_eV": {"r²SCAN": [0.63, 0.63]}, "top_over_the_lowest_form_eV": {"r²SCAN": 0.72}}, {"hop": 2, "between_forms": ["B", "one that isn't listed"], "atoms_that_move_A": [["Ru", 2.63]], "Ru_at_the_top": {"neighbours_A": {"Ru": [2.39, 2.45, 2.45, 2.56, 2.8, 2.8, 2.9, 2.9]}, "next_atom_beyond_those_A": 3.31, "Voronoi_volume_A3": 16.8, "Bader_charge_e": 0.03}, "top_over_the_lowest_form_eV": {"r²SCAN": 2.26}}, {"hop": 3, "between_forms": ["B", "C"], "atoms_that_move_A": [["Ru", 2.61]], "Ru_at_the_top": {"neighbours_A": {"Ru": [2.4, 2.44, 2.44, 2.55, 2.81, 2.81, 2.83, 2.83]}, "next_atom_beyond_those_A": 3.44, "Voronoi_volume_A3": 16.7, "Bader_charge_e": 0.04}, "top_over_its_two_ends_eV": {"r²SCAN": [2.24, 2.01]}, "top_over_the_lowest_form_eV": {"r²SCAN": 2.33}}], "lowest_route_in_any_direction": {"hops_in_a_repeat": 6, "repeat_A": 2.7, "highest_hop": 3, "migration_barrier_eV": {"r²SCAN": 2.33, "PBEsol": 2.4, "RPBE": 2.15}}}, {"defect": "Sc as an interstitial, or on a site beside an interstitial Ru atom", "not_calculated": "The learned potential put this defect's forms, and any routes that it found, over 1 eV above another's."}], "at_the_interface": [{"defect": "Sc on a site", "searched": {"PET-MAD": {"starts": 28, "forms": 12}, "r²SCAN": {"forms": 5}}, "forms": [{"form": "A", "Sc": {"height_A": -3.14, "neighbours_A": {"Ru": [2.61, 2.71, 2.73, 2.74, 2.74, 2.75, 2.76, 2.76, 2.76, 2.76, 2.76, 2.79]}, "next_atom_beyond_those_A": 3.67, "Voronoi_volume_A3": 14.5, "from_the_nearest_Ru_site_A": 0.11, "Bader_charge_e": 1.51}, "over_the_lowest_form_eV": {"r²SCAN": 0.0}}, {"form": "B", "Sc": {"height_A": -3.14, "neighbours_A": {"Ru": [2.67, 2.68, 2.72, 2.73, 2.74, 2.75, 2.75, 2.75, 2.76, 2.77, 2.78, 2.78]}, "next_atom_beyond_those_A": 3.59, "Voronoi_volume_A3": 14.5, "from_the_nearest_Ru_site_A": 0.11, "Bader_charge_e": 1.51}, "over_the_lowest_form_eV": {"r²SCAN": 0.02}}, {"form": "C", "Sc": {"height_A": -3.11, "neighbours_A": {"Ru": [2.69, 2.69, 2.69, 2.74, 2.74, 2.74, 2.74, 2.74, 2.74, 2.79, 2.79, 2.79]}, "next_atom_beyond_those_A": 3.72, "Voronoi_volume_A3": 14.5, "from_the_nearest_Ru_site_A": 0.11, "Bader_charge_e": 1.51}, "over_the_lowest_form_eV": {"r²SCAN": 0.1}}], "lowest_form_over_the_lowest_state_of_Sc_here_eV": {"r²SCAN": 0.0, "PBEsol": 0.0, "RPBE": 0.0}}, {"defect": "Sc in place of Ru, with one Ru vacancy", "searched": {"PET-MAD": {"starts": 292, "forms": 266, "paths": 590}, "r²SCAN": {"forms": 20, "paths": 15, "further_tops_looked_at": 3}}, "forms": [{"form": "A", "Sc": {"height_A": -2.85, "neighbours_A": {"Ru": [2.6, 2.65, 2.67, 2.67, 2.77, 2.77, 2.86, 2.91, 2.92, 3.0, 3.01]}, "next_atom_beyond_those_A": 3.34, "Voronoi_volume_A3": 16.7, "from_the_nearest_Ru_site_A": 0.44, "Bader_charge_e": 1.53}, "emptiest_Ru_site_before_it_was_emptied": {"height_A": -1.21, "neighbours_A": {"Ti": [2.41], "Ru": [2.59, 2.59, 2.63, 2.67, 2.67, 2.68, 2.68, 2.69, 2.75]}, "next_atom_beyond_those_A": 3.48, "Voronoi_volume_A3": 14.1}, "nearest_atom_to_that_site_now_A": 2.18, "Sc_to_that_A": 2.2, "over_the_lowest_form_eV": {"r²SCAN": 0.0}}, {"form": "B", "Sc": {"height_A": -2.87, "neighbours_A": {"Ru": [2.6, 2.66, 2.66, 2.68, 2.76, 2.77, 2.87, 2.9, 2.91, 2.99, 3.0]}, "next_atom_beyond_those_A": 3.42, "Voronoi_volume_A3": 16.7, "from_the_nearest_Ru_site_A": 0.49, "Bader_charge_e": 1.53}, "emptiest_Ru_site_before_it_was_emptied": {"height_A": -1.21, "neighbours_A": {"Ti": [2.41], "Ru": [2.59, 2.59, 2.63, 2.67, 2.67, 2.68, 2.68, 2.69, 2.75]}, "next_atom_beyond_those_A": 3.48, "Voronoi_volume_A3": 14.1}, "nearest_atom_to_that_site_now_A": 2.11, "Sc_to_that_A": 2.11, "over_the_lowest_form_eV": {"r²SCAN": 0.04}}, {"form": "C", "Sc": {"height_A": -3.2, "neighbours_A": {"Ru": [2.55, 2.67, 2.71, 2.71, 2.72, 2.78, 2.8, 2.8, 2.8, 2.82, 2.92]}, "next_atom_beyond_those_A": 3.64, "Voronoi_volume_A3": 15.9, "from_the_nearest_Ru_site_A": 0.15, "Bader_charge_e": 1.51}, "emptiest_Ru_site_before_it_was_emptied": {"height_A": -3.3, "neighbours_A": {"Ru": [2.59, 2.6, 2.6, 2.62, 2.63, 2.67, 2.69, 2.69, 2.71, 2.72, 2.72, 2.73]}, "next_atom_beyond_those_A": 3.72, "Voronoi_volume_A3": 13.3}, "nearest_atom_to_that_site_now_A": 2.24, "Sc_to_that_A": 2.62, "over_the_lowest_form_eV": {"r²SCAN": 1.03}}, {"form": "D", "Sc": {"height_A": -3.21, "neighbours_A": {"Ru": [2.54, 2.66, 2.67, 2.68, 2.72, 2.73, 2.81, 2.85, 2.87, 2.89, 2.95]}, "next_atom_beyond_those_A": 3.43, "Voronoi_volume_A3": 16.0, "from_the_nearest_Ru_site_A": 0.22, "Bader_charge_e": 1.51}, "emptiest_Ru_site_before_it_was_emptied": {"height_A": -3.26, "neighbours_A": {"Ru": [2.59, 2.61, 2.62, 2.63, 2.64, 2.66, 2.69, 2.69, 2.7, 2.72, 2.72, 2.73]}, "next_atom_beyond_those_A": 3.71, "Voronoi_volume_A3": 13.4}, "nearest_atom_to_that_site_now_A": 2.44, "Sc_to_that_A": 2.53, "over_the_lowest_form_eV": {"r²SCAN": 1.06}}, {"form": "E", "Sc": {"height_A": -3.22, "neighbours_A": {"Ru": [2.62, 2.62, 2.63, 2.69, 2.7, 2.72, 2.72, 2.93, 2.95, 3.01, 3.15]}, "next_atom_beyond_those_A": 3.36, "Voronoi_volume_A3": 16.6, "from_the_nearest_Ru_site_A": 0.46, "Bader_charge_e": 1.52}, "emptiest_Ru_site_before_it_was_emptied": {"height_A": -3.24, "neighbours_A": {"Ru": [2.63, 2.63, 2.63, 2.64, 2.64, 2.65, 2.69, 2.69, 2.71, 2.71, 2.72, 2.72]}, "next_atom_beyond_those_A": 3.71, "Voronoi_volume_A3": 13.5}, "nearest_atom_to_that_site_now_A": 2.24, "Sc_to_that_A": 2.24, "over_the_lowest_form_eV": {"r²SCAN": 1.16}}, {"form": "F", "Sc": {"height_A": -3.19, "neighbours_A": {"Ru": [2.61, 2.72, 2.72, 2.73, 2.74, 2.74, 2.74, 2.75, 2.76, 2.77, 2.77, 2.81]}, "next_atom_beyond_those_A": 3.65, "Voronoi_volume_A3": 14.5, "from_the_nearest_Ru_site_A": 0.12, "Bader_charge_e": 1.5}, "emptiest_Ru_site_before_it_was_emptied": {"height_A": -1.11, "neighbours_A": {"Ti": [2.54, 2.89], "Ru": [2.63, 2.64, 2.64, 2.64, 2.66, 2.69, 2.73, 2.75, 2.8]}, "next_atom_beyond_those_A": 3.24, "Voronoi_volume_A3": 14.2}, "nearest_atom_to_that_site_now_A": 2.43, "Sc_to_that_A": 4.54, "over_the_lowest_form_eV": {"r²SCAN": 1.29}}], "lowest_form_over_the_lowest_state_of_Sc_here_eV": {"r²SCAN": 1.39, "PBEsol": 1.49, "RPBE": 1.28}, "main_hops": [{"hop": 1, "between_forms": ["C", "D"], "atoms_that_move_A": [["Sc", 2.42]], "Sc_at_the_top": {"height_A": -3.21, "neighbours_A": {"Ru": [2.43, 2.46, 2.53, 2.53]}, "next_atom_beyond_those_A": 2.9, "Voronoi_volume_A3": 17.4, "Bader_charge_e": 1.49}, "top_over_its_two_ends_eV": {"r²SCAN": [0.62, 0.59]}, "top_over_the_lowest_form_eV": {"r²SCAN": 1.65}}, {"hop": 2, "between_forms": ["one that isn't listed", "one that isn't listed"], "atoms_that_move_A": [["Ru", 2.88]], "Ru_at_the_top": {"height_A": -0.87, "neighbours_A": {"Ti": [2.27, 2.86], "Sc": [2.45], "Ru": [2.6, 2.64]}, "next_atom_beyond_those_A": 2.99, "Voronoi_volume_A3": 17.6, "Bader_charge_e": -0.75}, "top_over_the_lowest_form_eV": {"r²SCAN": 2.55}}, {"hop": 3, "between_forms": ["one that isn't listed", "one that isn't listed"], "atoms_that_move_A": [["Ru", 2.49]], "Ru_at_the_top": {"height_A": -2.2, "neighbours_A": {"Ru": [2.46, 2.47, 2.53, 2.54]}, "next_atom_beyond_those_A": 2.88, "Voronoi_volume_A3": 17.0, "Bader_charge_e": -0.1}, "top_over_the_lowest_form_eV": {"r²SCAN": 2.59}}, {"hop": 4, "between_forms": ["F", "E"], "atoms_that_move_A": [["Ru", 2.35]], "Ru_at_the_top": {"height_A": -2.16, "neighbours_A": {"Ru": [2.43, 2.5, 2.55, 2.59]}, "next_atom_beyond_those_A": 2.87, "Voronoi_volume_A3": 17.6, "Bader_charge_e": -0.07, "moment_muB": 0.61}, "top_over_its_two_ends_eV": {"r²SCAN": [1.31, 1.44]}, "top_over_the_lowest_form_eV": {"r²SCAN": 2.6}}], "lowest_route_along_[2-1-10]": {"hops_in_a_repeat": 23, "repeat_A": {"[2-1-10]": 5.41, "[01-10]": 9.37}, "highest_hop": 4, "migration_barrier_eV": {"r²SCAN": 2.6, "PBEsol": 2.72, "RPBE": 2.43}}, "lowest_route_along_[01-10]": {"hops_in_a_repeat": 23, "repeat_A": {"[2-1-10]": 5.41, "[01-10]": 9.37}, "highest_hop": 4, "migration_barrier_eV": {"r²SCAN": 2.6, "PBEsol": 2.72, "RPBE": 2.43}}}, {"defect": "Sc as an interstitial, or on a site beside an interstitial Ru atom", "not_calculated": "The learned potential put this defect's forms, and any routes that it found, over 1 eV above another's."}], "result": {"in the perfect crystal": {"carried_in_r²SCAN_by": "Sc in place of Ru, with one Ru vacancy", "activation_energy_eV": {"r²SCAN": 4.81, "PBEsol": 5.08, "RPBE": 4.46}}, "along [2-1-10]": {"carried_in_r²SCAN_by": "Sc in place of Ru, with one Ru vacancy", "activation_energy_eV": {"r²SCAN": 3.99, "PBEsol": 4.21, "RPBE": 3.71}}, "along [01-10]": {"carried_in_r²SCAN_by": "Sc in place of Ru, with one Ru vacancy", "activation_energy_eV": {"r²SCAN": 3.99, "PBEsol": 4.21, "RPBE": 3.71}}, "segregation_energy_eV_negative_if_bound": {"r²SCAN": -0.35, "PBEsol": -0.33, "RPBE": -0.31}, "easiest_top_over_the_lowest_state_in_the_perfect_crystal_eV": {"r²SCAN": 3.65, "PBEsol": 3.88, "RPBE": 3.4}, "easiest_direction_less_the_perfect_crystal_eV": {"r²SCAN": -0.82, "PBEsol": -0.87, "RPBE": -0.75}, "agreement": "The methods agree on the sign. In r²SCAN, PBEsol and RPBE the activation energy is lower along the interface. They span 0.12 eV, or 14% of the largest.", "with_the_segregation_energy_counted": {"about": "That difference plus the segregation energy is the change in the activation energy of the flux of Sc, while it's dilute and in equilibrium with the perfect crystal. A strongly bound one soon fills its sites, and then gains less.", "easiest_direction_less_the_perfect_crystal_eV": {"r²SCAN": -1.16, "PBEsol": -1.2, "RPBE": -1.06}, "agreement": "The methods agree on the sign. In r²SCAN, PBEsol and RPBE that flux has a lower activation energy along the interface. They span 0.14 eV, or 12% of the largest."}, "log10_rates": {"about": "The common logarithm of (kT/h) exp(−E/kT), per second, with that activation energy as E. The prefactor is assumed, and entropies and correlation are left out, so it may be off by a few powers of ten.", "at_100_C": {"easiest direction": {"r²SCAN": -41.0, "PBEsol": -44.0, "RPBE": -37.2, "spread": 6.8}, "perfect crystal": {"r²SCAN": -52.1, "PBEsol": -55.7, "RPBE": -47.3, "spread": 8.4}}, "at_400_C": {"easiest direction": {"r²SCAN": -16.7, "PBEsol": -18.4, "RPBE": -14.6, "spread": 3.8}, "perfect crystal": {"r²SCAN": -22.9, "PBEsol": -24.9, "RPBE": -20.2, "spread": 4.7}}}}, "structures": {"of": "Sc in place of Ru, with one Ru vacancy, at the interface, relaxed in r²SCAN", "cell_A": [[10.8172, 0.0, 0.0], [-5.4086, 9.368, 0.0], [5.4086, -3.1227, 22.3658]], "interface_at_z_A": 11.18, "symbols": "N N N N N N N N N N N N N Ti Ti Ti Ti Ti Ti Ti Ti Ti Ti Ti Ti Ti Ru Ru Ru Ru Ru Ru Ru Ru Ru Ru Ru Ru Ru Ru Ru Ru Ti Ti Ti Ti Ti Ti Ti Ti Ti Ti Ti Ti Ti N N N N N N N N N N N N N Ti Ti Ti Ti Ti Ti Ti Ti Ti Ti Ti Ti Ti N N N N N N N N N N N N N Ti Ti Ti Ti Ti Ti Ti Ti Ti Ti Ti Ti Ti Ru Ru Ru Ru Ru Ru Ru Ru Ru Ru Ru Ru Ru Ru Ru Ru Ru Ru Ru Ru Ru Ru Ru Ru Ru Ru Ru Ru Ru Ru Ru Ru Ru Ru Ru Ru Ru Ru Ru Ru Ru Ru Ru Ru Ru Ru Ru Ru Ru Ru Ru Ru Ru Ru Ru Ru Ru Ru Ru Ru Ru Ru Ru Ru Ru Ru Ru Ru Ru Ru Ru Ru Ru Ru Ru Ru Ru Ru Sc", "lowest_form_A": [[9.99, 3.34, 18.35], [12.06, 1.21, 18.32], [2.09, 4.08, 18.36], [14.12, -0.96, 18.36], [4.12, 1.94, 18.35], [5.0, 4.84, 18.37], [0.02, 6.22, 18.4], [6.19, -0.24, 18.4], [7.04, 2.65, 18.37], [7.91, 5.51, 18.37], [8.33, -2.35, 18.4], [9.15, 0.51, 18.36], [11.24, -1.65, 18.35], [8.7, 2.21, 19.55], [10.82, 0.04, 19.5], [11.66, 2.86, 19.5], [12.87, -2.19, 19.55], [2.87, 0.72, 19.5], [3.78, 3.61, 19.55], [9.57, 5.0, 19.54], [4.91, -1.5, 19.53], [5.77, 1.47, 19.54], [6.65, 4.33, 19.54], [1.76, 5.74, 19.53], [7.88, -0.61, 19.53], [4.61, 6.52, 19.54], [1.18, 5.91, 21.86], [5.34, -1.08, 21.86], [3.97, 1.2, 21.75], [2.53, 3.52, 21.76], [3.86, 5.81, 21.76], [8.02, -1.2, 21.86], [6.76, 1.18, 21.76], [5.32, 3.51, 21.74], [6.6, 5.89, 21.74], [10.68, -1.15, 21.75], [9.41, 1.17, 21.76], [8.02, 3.59, 21.74], [9.32, 6.0, 21.76], [13.42, -1.06, 21.76], [12.06, 1.21, 21.77], [10.7, 3.58, 21.75], [7.52, 7.24, 12.26], [9.52, 5.08, 12.29], [5.02, -1.41, 12.33], [0.75, 2.98, 12.31], [1.66, 5.82, 12.32], [7.94, -0.74, 12.36], [2.96, 0.83, 12.28], [3.75, 3.67, 12.3], [4.6, 6.47, 12.32], [10.83, -0.03, 12.08], [5.84, 1.49, 12.29], [6.65, 4.35, 12.31], [8.68, 2.17, 12.32], [-1.65, 6.76, 13.48], [0.39, 4.62, 13.48], [1.24, 7.47, 13.52], [2.47, 2.47, 13.44], [3.32, 5.34, 13.5], [9.62, -1.17, 13.46], [4.58, 0.27, 13.47], [5.4, 3.16, 13.47], [6.28, 6.04, 13.47], [12.49, -0.43, 13.39], [7.47, 0.96, 13.51], [8.3, 3.86, 13.47], [10.38, 1.68, 13.4], [7.92, 5.55, 14.67], [9.97, 3.39, 14.67], [0.0, 6.27, 14.68], [12.04, 1.22, 14.6], [2.07, 4.12, 14.67], [2.91, 7.0, 14.7], [3.33, -0.93, 14.65], [4.15, 1.95, 14.67], [4.99, 4.84, 14.69], [11.25, -1.64, 14.64], [6.23, -0.22, 14.69], [7.05, 2.66, 14.69], [9.17, 0.51, 14.65], [9.57, 5.06, 15.92], [11.64, 2.9, 15.89], [1.66, 5.79, 15.94], [2.9, 0.74, 15.89], [3.74, 3.63, 15.91], [4.59, 6.52, 15.92], [4.98, -1.42, 15.93], [5.81, 1.46, 15.92], [6.65, 4.35, 15.92], [12.9, -2.14, 15.9], [7.9, -0.7, 15.93], [8.73, 2.17, 15.91], [10.82, 0.02, 15.88], [8.32, 3.84, 17.16], [10.39, 1.68, 17.15], [0.41, 4.57, 17.17], [12.49, -0.46, 17.14], [2.48, 2.42, 17.15], [3.33, 5.31, 17.17], [9.15, 6.73, 17.16], [4.56, 0.25, 17.17], [5.38, 3.14, 17.16], [6.25, 6.03, 17.15], [6.65, -1.91, 17.2], [7.47, 0.97, 17.16], [9.57, -1.18, 17.16], [10.68, 0.43, 1.59], [9.35, 2.77, 1.56], [8.01, 5.09, 1.52], [6.64, 7.44, 1.56], [2.59, 0.39, 1.58], [1.26, 2.77, 1.58], [-0.09, 5.09, 1.54], [-1.46, 7.41, 1.53], [5.28, 0.39, 1.53], [3.95, 2.75, 1.55], [2.61, 5.12, 1.53], [1.24, 7.44, 1.52], [7.98, 0.42, 1.54], [6.64, 2.75, 1.52], [5.3, 5.11, 1.52], [3.93, 7.47, 1.54], [9.33, -0.38, 3.68], [7.99, 1.97, 3.65], [6.64, 4.31, 3.64], [5.28, 6.65, 3.65], [1.23, -0.39, 3.66], [-0.12, 1.98, 3.67], [-1.47, 4.31, 3.65], [-2.82, 6.64, 3.65], [3.95, -0.4, 3.65], [2.6, 1.96, 3.68], [1.25, 4.33, 3.66], [-0.11, 6.65, 3.65], [6.64, -0.38, 3.65], [5.3, 1.96, 3.65], [3.94, 4.31, 3.65], [2.58, 6.66, 3.65], [8.0, 0.4, 5.82], [6.65, 2.74, 5.82], [5.29, 5.07, 5.81], [3.92, 7.42, 5.81], [10.69, 0.4, 5.78], [9.33, 2.74, 5.82], [7.98, 5.08, 5.82], [6.62, 7.4, 5.81], [2.6, 0.39, 5.77], [1.25, 2.74, 5.78], [-0.12, 5.08, 5.82], [-1.48, 7.41, 5.82], [5.3, 0.38, 5.82], [3.95, 2.73, 5.82], [2.59, 5.08, 5.83], [1.24, 7.42, 5.83], [7.99, 1.98, 7.95], [6.62, 4.28, 7.96], [5.26, 6.57, 7.94], [12.07, -0.4, 7.83], [10.72, 1.98, 7.88], [9.32, 4.3, 7.94], [7.95, 6.63, 7.93], [3.92, -0.41, 7.91], [2.58, 1.91, 7.9], [1.23, 4.26, 7.92], [-0.14, 6.63, 7.94], [6.64, -0.4, 7.95], [5.31, 1.94, 7.93], [3.93, 4.26, 7.94], [2.56, 6.58, 7.95], [7.8, 0.45, 10.27], [6.66, 2.75, 10.1], [5.23, 5.01, 10.1], [3.8, 7.31, 10.26], [9.41, 2.75, 10.06], [7.95, 5.11, 10.09], [6.46, 7.47, 10.04], [2.48, 0.29, 9.97], [1.23, 2.61, 10.0], [-0.09, 5.09, 10.07], [-1.5, 7.39, 10.08], [5.22, 0.31, 10.04], [3.94, 2.62, 10.08], [2.53, 4.93, 10.08], [1.19, 7.42, 10.06], [9.47, -0.33, 8.34]], "top_of_the_easiest_route_A": [[9.99, 3.34, 18.35], [12.06, 1.21, 18.32], [2.09, 4.08, 18.36], [14.12, -0.96, 18.36], [4.12, 1.94, 18.35], [5.0, 4.84, 18.37], [0.02, 6.22, 18.4], [6.19, -0.24, 18.4], [7.04, 2.65, 18.37], [7.91, 5.51, 18.37], [8.33, -2.35, 18.4], [9.15, 0.51, 18.36], [11.24, -1.65, 18.35], [8.7, 2.21, 19.55], [10.82, 0.04, 19.5], [11.66, 2.86, 19.5], [12.87, -2.19, 19.55], [2.87, 0.72, 19.5], [3.78, 3.61, 19.55], [9.57, 5.0, 19.54], [4.91, -1.5, 19.53], [5.77, 1.47, 19.54], [6.65, 4.33, 19.54], [1.76, 5.74, 19.53], [7.88, -0.61, 19.53], [4.61, 6.52, 19.54], [1.18, 5.91, 21.86], [5.34, -1.08, 21.86], [3.97, 1.2, 21.75], [2.53, 3.52, 21.76], [3.86, 5.81, 21.76], [8.02, -1.2, 21.86], [6.76, 1.18, 21.76], [5.32, 3.51, 21.74], [6.6, 5.89, 21.74], [10.68, -1.15, 21.75], [9.41, 1.17, 21.76], [8.02, 3.59, 21.74], [9.32, 6.0, 21.76], [13.42, -1.06, 21.76], [12.06, 1.21, 21.77], [10.7, 3.58, 21.75], [7.5, 7.15, 12.3], [9.51, 5.02, 12.29], [5.0, -1.5, 12.31], [0.69, 2.87, 12.31], [1.61, 5.76, 12.36], [7.87, -0.78, 12.39], [2.88, 0.75, 12.3], [3.7, 3.62, 12.26], [4.56, 6.42, 12.29], [10.72, -0.13, 12.31], [5.82, 1.45, 12.17], [6.63, 4.3, 12.29], [8.68, 2.12, 12.35], [-1.66, 6.7, 13.48], [0.37, 4.54, 13.49], [1.22, 7.41, 13.55], [2.43, 2.41, 13.43], [3.29, 5.28, 13.5], [9.53, -1.26, 13.53], [4.55, 0.23, 13.38], [5.37, 3.1, 13.42], [6.24, 5.98, 13.46], [12.46, -0.51, 13.43], [7.42, 0.94, 13.5], [8.28, 3.82, 13.48], [10.35, 1.62, 13.48], [7.89, 5.5, 14.68], [9.96, 3.35, 14.7], [-0.02, 6.22, 14.7], [12.03, 1.18, 14.64], [2.06, 4.06, 14.67], [2.89, 6.94, 14.71], [3.31, -0.97, 14.65], [4.14, 1.9, 14.63], [4.96, 4.8, 14.67], [11.22, -1.71, 14.68], [6.18, -0.25, 14.67], [7.02, 2.62, 14.68], [9.11, 0.46, 14.71], [9.55, 5.03, 15.93], [11.63, 2.87, 15.9], [1.64, 5.75, 15.94], [2.9, 0.72, 15.89], [3.73, 3.6, 15.9], [4.57, 6.48, 15.93], [4.97, -1.45, 15.93], [5.79, 1.44, 15.91], [6.64, 4.32, 15.92], [12.89, -2.17, 15.91], [7.87, -0.73, 15.94], [8.7, 2.15, 15.92], [10.8, -0.01, 15.91], [8.31, 3.82, 17.16], [10.39, 1.67, 17.16], [0.41, 4.56, 17.17], [12.48, -0.48, 17.15], [2.48, 2.41, 17.15], [3.32, 5.29, 17.17], [9.14, 6.72, 17.16], [4.56, 0.24, 17.16], [5.38, 3.13, 17.15], [6.24, 6.01, 17.16], [6.64, -1.92, 17.2], [7.46, 0.96, 17.17], [9.56, -1.2, 17.17], [10.69, 0.46, 1.59], [9.37, 2.8, 1.55], [8.03, 5.12, 1.52], [6.65, 7.47, 1.56], [2.6, 0.42, 1.58], [1.28, 2.8, 1.58], [-0.07, 5.13, 1.53], [-1.44, 7.44, 1.55], [5.29, 0.42, 1.53], [3.96, 2.78, 1.54], [2.62, 5.15, 1.52], [1.26, 7.47, 1.51], [7.99, 0.45, 1.53], [6.65, 2.79, 1.52], [5.31, 5.14, 1.51], [3.95, 7.5, 1.54], [9.36, -0.32, 3.67], [8.03, 2.03, 3.63], [6.68, 4.37, 3.64], [5.32, 6.7, 3.64], [1.25, -0.33, 3.67], [-0.09, 2.04, 3.67], [-1.43, 4.38, 3.66], [-2.79, 6.7, 3.65], [3.98, -0.33, 3.66], [2.62, 2.02, 3.66], [1.27, 4.38, 3.66], [-0.07, 6.71, 3.66], [6.66, -0.33, 3.64], [5.32, 2.01, 3.64], [3.98, 4.37, 3.63], [2.61, 6.71, 3.64], [8.0, 0.53, 5.72], [6.71, 2.83, 5.79], [5.34, 5.16, 5.81], [3.97, 7.48, 5.78], [10.73, 0.48, 5.78], [9.38, 2.83, 5.83], [8.04, 5.16, 5.81], [6.67, 7.5, 5.82], [2.62, 0.47, 5.78], [1.28, 2.82, 5.79], [-0.07, 5.18, 5.83], [-1.42, 7.49, 5.81], [5.37, 0.46, 5.82], [3.98, 2.83, 5.78], [2.64, 5.15, 5.81], [1.3, 7.54, 5.82], [8.06, 2.1, 7.98], [6.71, 4.39, 7.94], [5.36, 6.69, 7.94], [12.1, -0.3, 7.89], [10.77, 2.08, 7.92], [9.42, 4.43, 7.96], [8.04, 6.74, 7.92], [3.98, -0.32, 7.85], [2.68, 2.03, 7.89], [1.31, 4.38, 7.93], [-0.03, 6.8, 7.97], [6.18, 0.18, 9.03], [5.37, 2.13, 7.83], [4.01, 4.37, 7.92], [2.62, 6.65, 7.95], [8.34, 0.59, 10.39], [6.77, 2.77, 10.1], [5.38, 5.11, 10.1], [4.02, 7.53, 10.15], [10.95, 0.62, 10.07], [9.54, 2.92, 10.08], [8.06, 5.23, 10.1], [6.64, 7.53, 10.05], [2.72, 0.43, 9.94], [1.44, 2.85, 10.0], [0.04, 5.24, 10.09], [-1.41, 7.55, 10.06], [4.11, 2.65, 10.06], [2.72, 5.13, 10.08], [1.41, 7.45, 10.25], [9.15, -0.3, 8.01]]}, "run_times": ["search for forms and paths on the learned potential PET-MAD, 16 runs (95 to 187 atoms): 2 to 2,657 s each on 8 vCPUs (AMD EPYC, Intel Xeon).", "search for forms and paths on the learned potential PET-MAD, 2 runs (186 to 188 atoms): 2,996 to 7,616 s each on 16 vCPUs (Intel Xeon).", "force constants on the learned potential PET-MAD, from which DFT's optimiser starts, 15 runs (186 to 187 atoms): 64 to 375 s each on 8 vCPUs (AMD EPYC, Intel Xeon).", "r²SCAN relaxations of forms, paths and saddles in the DFT code, 17 runs (186 to 187 atoms): 18 to 126 s each on one H100.", "r²SCAN single point, with a search for lower electronic states, in the DFT code, 13 runs (186 to 187 atoms): 74 to 127 s each on one H100.", "PBEsol stresses of the perfect crystal, for its lattice, in the DFT code (2 atoms): 13 s on 16 vCPUs (AMD EPYC).", "PBEsol single point, with a search for lower electronic states, in the DFT code, 6 runs (186 to 187 atoms): 41 to 48 s each on one H100.", "RPBE stresses of the perfect crystal, for its lattice, in the DFT code (2 atoms): 13 s on 16 vCPUs (AMD EPYC).", "RPBE single point, with a search for lower electronic states, in the DFT code, 6 runs (186 to 187 atoms): 44 to 56 s each on one H100.", "r²SCAN single point, with a search for lower electronic states, in the DFT code (187 atoms): 119 s on one H200.", "PBEsol single point, with a search for lower electronic states, in the DFT code (187 atoms): 71 s on one H200.", "RPBE single point, with a search for lower electronic states, in the DFT code (187 atoms): 74 s on one H200.", "r²SCAN relaxations of forms, paths and saddles in the DFT code, 8 runs (95 to 96 atoms): 236 to 872 s each on 8 vCPUs (AMD EPYC 9755).", "r²SCAN single point, with a search for lower electronic states, in the DFT code, 8 runs (95 to 96 atoms): 584 to 1,748 s each on 8 vCPUs (AMD EPYC, AMD EPYC 9755).", "PBEsol single point, with a search for lower electronic states, in the DFT code, 4 runs (95 to 96 atoms): 355 to 798 s each on 8 vCPUs (AMD EPYC, AMD EPYC 9755).", "RPBE single point, with a search for lower electronic states, in the DFT code, 4 runs (95 to 96 atoms): 338 to 970 s each on 8 vCPUs (AMD EPYC, AMD EPYC 9755)."]}